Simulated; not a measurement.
{"material": "amorphous Si₇₉Mg₁₆Ta₅ oxide", "family": "silicate, aluminate and oxynitride glasses", "design": {"Al": 0, "Mg": 16, "Sr": 0, "La": 0, "Y": 0, "Sc": 0, "Ta": 5, "Ti": 0, "nitrogen": 0}, "nominal_atomic_percent": {"Si": 27.57, "Mg": 5.58, "Ta": 1.75, "O": 65.1}, "method": "One small cell of this glass, which a learned potential quenched from the melt. r²SCAN in the DFT code relaxed the atoms without spin, in a cell whose volume the potential had set, and HSE06 was run on the result. A gap lies between a cell's highest filled and lowest empty levels at Γ, so tail and defect states count. The formation energy is from the elements' crystals and O₂ and N₂ molecules, with no correction. The quench is many orders of magnitude faster than any real melt's, and the glass has no hydrogen or pores, so a deposited film may be denser or lighter. This composition may crystallise or unmix when it is really melted.", "check_against_measurements": "None of these values has been checked against measurements.", "atoms_in_the_cell": {"Mg": 4, "O": 53, "Si": 22, "Ta": 2}, "shows_crystalline_order": false, "formation_energy_ev_per_atom": -2.905, "r2scan_gap_ev": 4.127, "hse06_gap_ev": 5.347, "relaxation": {"converged": true, "steps": 8, "energy_change_ev": -0.115, "largest_force_left_ev_per_angstrom": 0.012}, "structure_from_the_learned_potential": {"cubic_cell_side_angstrom": 10.595, "positions_angstrom": {"Mg": [[3.123, 9.25, 0.849], [1.5, 0.086, 3.681], [7.443, 3.326, 6.18], [9.764, 2.516, 5.065]], "O": [[8.207, 10.43, 3.073], [4.782, 2.298, 4.42], [6.081, 4.572, 9.416], [8.089, 9.776, 5.642], [7.544, 6.634, 9.471], [7.944, 2.812, 8.14], [5.02, 8.974, 1.674], [4.903, 6.929, 8.731], [7.93, 1.723, 4.991], [4.094, 4.848, 4.774], [8.962, 0.234, 7.916], [1.843, 9.416, 5.289], [2.87, 5.859, 2.666], [4.651, 0.007, 10.359], [8.214, 3.561, 0.04], [3.862, 1.775, 8.431], [10.369, 2.942, 1.506], [10.554, 9.039, 3.768], [0.662, 4.635, 3.386], [10.177, 2.321, 6.9], [8.836, 4.295, 5.121], [1.919, 0.645, 7.304], [4.871, 4.119, 2.42], [5.977, 10.542, 4.336], [9.952, 1.953, 9.624], [3.453, 0.599, 3.345], [9.748, 6.98, 5.156], [5.633, 3.593, 6.565], [9.613, 9.02, 1.317], [2.421, 6.194, 8.323], [5.566, 1.1, 1.926], [7.36, 7.994, 2.257], [0.089, 4.463, 10.023], [10.439, 8.975, 6.495], [10.163, 6.595, 8.713], [1.508, 6.999, 4.612], [0.474, 1.895, 3.796], [1.714, 3.353, 8.303], [1.582, 9.587, 1.926], [5.269, 6.692, 3.173], [3.146, 8.689, 7.515], [0.243, 5.064, 6.631], [8.317, 5.837, 7.07], [2.336, 2.907, 2.389], [3.857, 2.392, 0.379], [3.022, 2.867, 6.178], [7.23, 10.038, 0.678], [6.16, 2.004, 9.768], [5.688, 6.588, 0.63], [8.319, 8.375, 7.859], [0.587, 7.025, 2.155], [4.006, 0.063, 5.947], [2.894, 8.077, 10.074]], "Si": [[7.083, 3.296, 9.496], [5.699, 10.372, 1.023], [9.339, 1.79, 8.115], [0.781, 3.114, 2.76], [3.351, 7.529, 8.681], [9.825, 3.239, 0.026], [4.409, 3.476, 5.596], [0.313, 8.625, 2.209], [5.855, 7.521, 1.926], [7.576, 0.229, 4.527], [4.613, 1.593, 9.806], [1.38, 6.106, 3.254], [8.981, 9.516, 6.958], [6.006, 6.192, 9.674], [9.449, 5.569, 5.886], [2.532, 2.159, 7.565], [2.669, 9.946, 6.593], [4.292, 5.402, 3.265], [8.152, 9.369, 1.867], [4.555, 0.627, 4.563], [0.416, 8.186, 5.13], [8.628, 6.872, 8.309]], "Ta": [[0.893, 5.134, 8.394], [4.132, 2.392, 2.254]]}}, "structure_relaxed_by_dft": {"cubic_cell_side_angstrom": 10.595, "positions_angstrom": {"Mg": [[3.112, 9.247, 0.821], [1.483, 0.075, 3.693], [7.438, 3.31, 6.19], [9.742, 2.534, 5.06]], "O": [[8.207, 10.414, 3.089], [4.795, 2.297, 4.402], [6.098, 4.573, 9.417], [8.086, 9.759, 5.64], [7.57, 6.641, 9.502], [7.944, 2.8, 8.155], [5.016, 8.977, 1.652], [4.932, 6.914, 8.689], [7.92, 1.713, 4.994], [4.105, 4.835, 4.768], [8.955, 0.227, 7.911], [1.836, 9.434, 5.3], [2.846, 5.85, 2.686], [4.644, 0.017, 10.366], [8.238, 3.553, 0.046], [3.891, 1.812, 8.442], [10.423, 2.933, 1.473], [10.551, 9.045, 3.772], [0.64, 4.63, 3.393], [10.154, 2.318, 6.882], [8.815, 4.294, 5.134], [1.95, 0.65, 7.334], [4.867, 4.129, 2.404], [5.97, 10.532, 4.337], [9.978, 1.948, 9.602], [3.446, 0.611, 3.333], [9.723, 6.968, 5.143], [5.631, 3.585, 6.561], [9.613, 9.007, 1.323], [2.427, 6.23, 8.265], [5.569, 1.11, 1.911], [7.349, 7.99, 2.254], [0.085, 4.475, 9.99], [10.425, 8.958, 6.505], [10.19, 6.618, 8.686], [1.497, 7.009, 4.624], [0.461, 1.904, 3.787], [1.744, 3.368, 8.288], [1.576, 9.572, 1.924], [5.249, 6.69, 3.151], [3.161, 8.717, 7.54], [0.228, 5.079, 6.633], [8.319, 5.829, 7.1], [2.358, 2.943, 2.448], [3.793, 2.366, 0.407], [3.044, 2.83, 6.161], [7.235, 10.033, 0.68], [6.158, 2.026, 9.834], [5.666, 6.594, 0.601], [8.287, 8.377, 7.869], [0.585, 7.02, 2.163], [4.0, 0.077, 5.939], [2.947, 8.024, 10.087]], "Si": [[7.103, 3.302, 9.506], [5.707, 10.375, 1.017], [9.346, 1.78, 8.106], [0.78, 3.118, 2.763], [3.382, 7.523, 8.67], [9.852, 3.239, 10.59], [4.422, 3.465, 5.591], [0.309, 8.614, 2.219], [5.85, 7.515, 1.904], [7.565, 0.218, 4.54], [4.606, 1.611, 9.828], [1.356, 6.106, 3.278], [8.968, 9.507, 6.966], [6.029, 6.195, 9.652], [9.417, 5.573, 5.893], [2.55, 2.173, 7.568], [2.676, 9.949, 6.597], [4.275, 5.399, 3.268], [8.148, 9.363, 1.871], [4.55, 0.631, 4.552], [0.38, 8.174, 5.142], [8.64, 6.879, 8.317]], "Ta": [[0.9, 5.156, 8.373], [4.128, 2.396, 2.275]]}}, "run_times": ["a learned potential's quench at 7 K/ps in LAMMPS, 4 melts to a run, 4 runs (400 to 402 atoms): 4,644 to 5,069 s each on 4 vCPUs (AMD EPYC).", "a learned potential's quench of 6 small cells in LAMMPS (81 atoms): 293 s on 4 vCPUs (AMD EPYC).", "r²SCAN relaxation, 6 runs (81 to 83 atoms): 34 to 66 s each on 16 vCPUs (AMD EPYC, Intel Xeon).", "r²SCAN single point, 6 runs (81 to 83 atoms): 9 to 15 s each on 16 vCPUs (AMD EPYC, Intel Xeon).", "HSE06 single point, 6 runs (81 to 83 atoms): 15 to 30 s each on 16 vCPUs (AMD EPYC, Intel Xeon)."]}